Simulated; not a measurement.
{"series": "Selective deposition: each precursor on a layer of BuSH [butanethiol] on Si(100)-(2×1), with one NH₂ and one H on each dimer, and every NH₂ on the same side of the row", "what_changes": "the precursor", "about": "These values are gathered from the members' own records, and the series may have further members that aren't given here. A pair of members is compared in the methods that have both. The methods disagree on it if two put it in opposite orders, each by more than any stated margin, and it's otherwise too close to tell if one is within that margin. Signs are counted likewise. A percentage is null where the mean size is within the margin. Agreement between methods doesn't show that they're right.", "quantities": [{"quantity": "the whole precursor's adsorption energy on the full layer, in eV", "methods_and_checks": ["Plane-wave PAW DFT on slabs in the DFT code. Learned potentials proposed the structures, r²SCAN+rVV10 converged them, and any other method is a single point on those. Energies have no zero-point terms. Each member has the fastest of its searched reactions, by transition-state theory at 250 °C and 10 Pa, so the sort can change along the series. A product can fall back until its by-product leaves, or until a further step uses it up, which is assumed to take a second. An H atom that splits off an arriving molecule on a metal is assumed not to return. The layer is one packing in a small periodic cell, on an ideal slab, and a missing molecule repeats in every cell. A real layer has a range of gaps, and boundaries and dirt, and can spread aside to make room. A co-reactant can also change it, as by hydrolysing a silane's remaining ligands. So these numbers don't say whether a real film grows. No barrier in a layer has been checked against a measurement. Forty cases on layers were searched again, from another seed and with twice the effort. In r²SCAN+rVV10, 76 bound states moved by 0.06 eV on average (5% of the binding), and three were lower by 0.2 to 0.9 eV. 126 reactions' tops moved by 0.15 eV (13% of their mean distance from the gas's level): 12 were lower by 0.2 to 1.3 eV, and 14 higher by 0.2 to 1.0. So the fastest rate at 250 °C moved over a hundredfold on 17 of 75 faces. Both searches share their potentials and their rules for sites, and can miss the same path. These are calculated steps on ideal slabs, and no forecast of whether or where a film grows, even where the methods agree. A rule that we built on such steps called 22 of 50 published cases of selective deposition rightly (44%), where always saying “no selectivity” gets 25."], "members": [{"member": "Hf(NMe₂)₄ [tetrakis(dimethylamido)hafnium]", "r²SCAN+rVV10": -0.66, "rev-vdW-DF2": -0.6, "optB88-vdW": -0.92, "HSE06-D3(BJ)": -0.69, "ωB97M-V": -0.75}, {"member": "HfCl₄ [hafnium tetrachloride]", "r²SCAN+rVV10": -0.87, "rev-vdW-DF2": -0.75, "optB88-vdW": -0.99, "HSE06-D3(BJ)": -1.08, "ωB97M-V": -0.98}, {"member": "MoCl₅ [molybdenum pentachloride]", "r²SCAN+rVV10": -0.66, "rev-vdW-DF2": -0.63, "optB88-vdW": -0.87, "HSE06-D3(BJ)": -0.63}, {"member": "MoO₂Cl₂ [dichlorodioxomolybdenum]", "r²SCAN+rVV10": -0.41, "rev-vdW-DF2": -0.34, "optB88-vdW": -0.51, "HSE06-D3(BJ)": -0.51}, {"member": "Ru(EtCp)₂ [bis(ethylcyclopentadienyl)ruthenium]", "r²SCAN+rVV10": -0.69, "rev-vdW-DF2": -0.62, "optB88-vdW": -0.9, "HSE06-D3(BJ)": -0.7}, {"member": "Ru(tmm)(CO)₃ [tricarbonyl(trimethylenemethane)ruthenium]", "r²SCAN+rVV10": -0.47, "rev-vdW-DF2": -0.41, "optB88-vdW": -0.61, "HSE06-D3(BJ)": -0.48}], "agreement": {"margin": 0.1, "all methods": {"on_each_member's_sign": {"agree": 6, "disagree": 0}, "on_each_pair's_order": {"agree": 9, "disagree": 0, "too_close_to_tell": 6}}, "rev-vdW-DF2 against r²SCAN+rVV10": {"on_each_member's_sign": {"agree": 6, "disagree": 0}, "on_each_pair's_order": {"agree": 11, "disagree": 0, "too_close_to_tell": 4}, "mean_difference": 0.0683, "mean_absolute_difference_as_percent_of_the_mean_size": 10.9, "mean_absolute_difference_in_changes_between_members_as_percent_of_their_mean_size": 16.6}, "optB88-vdW against r²SCAN+rVV10": {"on_each_member's_sign": {"agree": 6, "disagree": 0}, "on_each_pair's_order": {"agree": 9, "disagree": 0, "too_close_to_tell": 6}, "mean_difference": -0.173, "mean_absolute_difference_as_percent_of_the_mean_size": 27.7, "mean_absolute_difference_in_changes_between_members_as_percent_of_their_mean_size": 38.5}, "HSE06-D3(BJ) against r²SCAN+rVV10": {"on_each_member's_sign": {"agree": 6, "disagree": 0}, "on_each_pair's_order": {"agree": 11, "disagree": 0, "too_close_to_tell": 4}, "mean_difference": -0.055, "mean_absolute_difference_as_percent_of_the_mean_size": 10.4, "mean_absolute_difference_in_changes_between_members_as_percent_of_their_mean_size": 50.3}, "ωB97M-V against r²SCAN+rVV10": {"on_each_member's_sign": {"agree": 2, "disagree": 0}, "on_each_pair's_order": {"agree": 1, "disagree": 0}, "mean_difference": -0.1, "mean_absolute_difference_as_percent_of_the_mean_size": 13.1, "mean_absolute_difference_in_changes_between_members_as_percent_of_their_mean_size": 9.5}}}, {"quantity": "the energy of the fastest reaction's top on the full layer, from the reactants, in eV", "methods_and_checks": ["Plane-wave PAW DFT on slabs in the DFT code. Learned potentials proposed the structures, r²SCAN+rVV10 converged them, and any other method is a single point on those. Energies have no zero-point terms. Each member has the fastest of its searched reactions, by transition-state theory at 250 °C and 10 Pa, so the sort can change along the series. A product can fall back until its by-product leaves, or until a further step uses it up, which is assumed to take a second. An H atom that splits off an arriving molecule on a metal is assumed not to return. The layer is one packing in a small periodic cell, on an ideal slab, and a missing molecule repeats in every cell. A real layer has a range of gaps, and boundaries and dirt, and can spread aside to make room. A co-reactant can also change it, as by hydrolysing a silane's remaining ligands. So these numbers don't say whether a real film grows. No barrier in a layer has been checked against a measurement. Forty cases on layers were searched again, from another seed and with twice the effort. In r²SCAN+rVV10, 76 bound states moved by 0.06 eV on average (5% of the binding), and three were lower by 0.2 to 0.9 eV. 126 reactions' tops moved by 0.15 eV (13% of their mean distance from the gas's level): 12 were lower by 0.2 to 1.3 eV, and 14 higher by 0.2 to 1.0. So the fastest rate at 250 °C moved over a hundredfold on 17 of 75 faces. Both searches share their potentials and their rules for sites, and can miss the same path. These are calculated steps on ideal slabs, and no forecast of whether or where a film grows, even where the methods agree. A rule that we built on such steps called 22 of 50 published cases of selective deposition rightly (44%), where always saying “no selectivity” gets 25."], "members": [{"member": "Hf(NMe₂)₄ [tetrakis(dimethylamido)hafnium]", "note": "[C₄H₉S]* + Hf(NMe₂)₄ → NMe₂* + [C₄H₉S]Hf(NMe₂)₃, where the inhibitor's group is in square brackets.", "r²SCAN+rVV10": 1.49, "rev-vdW-DF2": 1.62, "optB88-vdW": 1.23, "HSE06-D3(BJ)": 1.52, "ωB97M-V": 1.27}, {"member": "HfCl₄ [hafnium tetrachloride]", "note": "[C₄H₉S]* + HfCl₄ → Cl* + [C₄H₉S]HfCl₃, where the inhibitor's group is in square brackets.", "r²SCAN+rVV10": 0.52, "rev-vdW-DF2": 0.54, "optB88-vdW": 0.3, "HSE06-D3(BJ)": 0.32, "ωB97M-V": 0.42}, {"member": "MoCl₅ [molybdenum pentachloride]", "note": "Si–H* + MoCl₅ → Si–Cl* + MoHCl₄. Its top is a constrained structure, and no saddle.", "r²SCAN+rVV10": 0.02, "rev-vdW-DF2": -0.01, "optB88-vdW": -0.26, "HSE06-D3(BJ)": -0.16}, {"member": "MoO₂Cl₂ [dichlorodioxomolybdenum]", "note": "[C₄H₉S]* + MoO₂Cl₂ → Cl* + [C₄H₉S]MoO₂Cl, where the inhibitor's group is in square brackets.", "r²SCAN+rVV10": 0.84, "rev-vdW-DF2": 0.82, "optB88-vdW": 0.65, "HSE06-D3(BJ)": 0.64}, {"member": "Ru(EtCp)₂ [bis(ethylcyclopentadienyl)ruthenium]", "note": "Si–H* + Ru(EtCp)₂ → Si–Ru(EtCp)* + EtCpH.", "r²SCAN+rVV10": 1.85, "rev-vdW-DF2": 1.84, "optB88-vdW": 1.46, "HSE06-D3(BJ)": 1.96}, {"member": "Ru(tmm)(CO)₃ [tricarbonyl(trimethylenemethane)ruthenium]", "note": "[C₄H₉S]* + Ru(tmm)(CO)₃ → [C₄H₉S]Ru(tmm)(CO)₂* + CO, where the inhibitor's group is in square brackets.", "rev-vdW-DF2": 1.73, "optB88-vdW": 1.33, "HSE06-D3(BJ)": 1.71}]}, {"quantity": "the whole precursor's adsorption energy on the layer with one molecule missing, in eV", "methods_and_checks": ["Plane-wave PAW DFT on slabs in the DFT code. Learned potentials proposed the structures, r²SCAN+rVV10 converged them, and any other method is a single point on those. Energies have no zero-point terms. Each member has the fastest of its searched reactions, by transition-state theory at 250 °C and 10 Pa, so the sort can change along the series. A product can fall back until its by-product leaves, or until a further step uses it up, which is assumed to take a second. An H atom that splits off an arriving molecule on a metal is assumed not to return. The layer is one packing in a small periodic cell, on an ideal slab, and a missing molecule repeats in every cell. A real layer has a range of gaps, and boundaries and dirt, and can spread aside to make room. A co-reactant can also change it, as by hydrolysing a silane's remaining ligands. So these numbers don't say whether a real film grows. No barrier in a layer has been checked against a measurement. Forty cases on layers were searched again, from another seed and with twice the effort. In r²SCAN+rVV10, 76 bound states moved by 0.06 eV on average (5% of the binding), and three were lower by 0.2 to 0.9 eV. 126 reactions' tops moved by 0.15 eV (13% of their mean distance from the gas's level): 12 were lower by 0.2 to 1.3 eV, and 14 higher by 0.2 to 1.0. So the fastest rate at 250 °C moved over a hundredfold on 17 of 75 faces. Both searches share their potentials and their rules for sites, and can miss the same path. These are calculated steps on ideal slabs, and no forecast of whether or where a film grows, even where the methods agree. A rule that we built on such steps called 22 of 50 published cases of selective deposition rightly (44%), where always saying “no selectivity” gets 25."], "members": [{"member": "Hf(NMe₂)₄ [tetrakis(dimethylamido)hafnium]", "r²SCAN+rVV10": -0.85, "rev-vdW-DF2": -0.76, "optB88-vdW": -1.16, "HSE06-D3(BJ)": -0.87}, {"member": "HfCl₄ [hafnium tetrachloride]", "r²SCAN+rVV10": -1.47, "rev-vdW-DF2": -1.32, "optB88-vdW": -1.56, "HSE06-D3(BJ)": -1.68, "ωB97M-V": -1.64}, {"member": "MoCl₅ [molybdenum pentachloride]", "r²SCAN+rVV10": -1.16, "rev-vdW-DF2": -1.12, "optB88-vdW": -1.39, "HSE06-D3(BJ)": -1.26}, {"member": "MoO₂Cl₂ [dichlorodioxomolybdenum]", "r²SCAN+rVV10": -1.17, "rev-vdW-DF2": -1.05, "optB88-vdW": -1.26, "HSE06-D3(BJ)": -1.33}, {"member": "Ru(EtCp)₂ [bis(ethylcyclopentadienyl)ruthenium]", "r²SCAN+rVV10": -1.09, "rev-vdW-DF2": -1.06, "optB88-vdW": -1.45, "HSE06-D3(BJ)": -1.17}, {"member": "Ru(tmm)(CO)₃ [tricarbonyl(trimethylenemethane)ruthenium]", "r²SCAN+rVV10": -0.6, "rev-vdW-DF2": -0.55, "optB88-vdW": -0.82, "HSE06-D3(BJ)": -0.6}], "agreement": {"margin": 0.1, "all methods": {"on_each_member's_sign": {"agree": 6, "disagree": 0}, "on_each_pair's_order": {"agree": 11, "disagree": 1, "too_close_to_tell": 3}}, "rev-vdW-DF2 against r²SCAN+rVV10": {"on_each_member's_sign": {"agree": 6, "disagree": 0}, "on_each_pair's_order": {"agree": 12, "disagree": 0, "too_close_to_tell": 3}, "mean_difference": 0.08, "mean_absolute_difference_as_percent_of_the_mean_size": 7.6, "mean_absolute_difference_in_changes_between_members_as_percent_of_their_mean_size": 16.4}, "optB88-vdW against r²SCAN+rVV10": {"on_each_member's_sign": {"agree": 6, "disagree": 0}, "on_each_pair's_order": {"agree": 11, "disagree": 0, "too_close_to_tell": 4}, "mean_difference": -0.217, "mean_absolute_difference_as_percent_of_the_mean_size": 20.5, "mean_absolute_difference_in_changes_between_members_as_percent_of_their_mean_size": 37.5}, "HSE06-D3(BJ) against r²SCAN+rVV10": {"on_each_member's_sign": {"agree": 6, "disagree": 0}, "on_each_pair's_order": {"agree": 12, "disagree": 0, "too_close_to_tell": 3}, "mean_difference": -0.095, "mean_absolute_difference_as_percent_of_the_mean_size": 9.0, "mean_absolute_difference_in_changes_between_members_as_percent_of_their_mean_size": 27.7}}}, {"quantity": "the energy of the fastest reaction's top on the layer with one molecule missing, from the reactants, in eV", "methods_and_checks": ["Plane-wave PAW DFT on slabs in the DFT code. Learned potentials proposed the structures, r²SCAN+rVV10 converged them, and any other method is a single point on those. Energies have no zero-point terms. Each member has the fastest of its searched reactions, by transition-state theory at 250 °C and 10 Pa, so the sort can change along the series. A product can fall back until its by-product leaves, or until a further step uses it up, which is assumed to take a second. An H atom that splits off an arriving molecule on a metal is assumed not to return. The layer is one packing in a small periodic cell, on an ideal slab, and a missing molecule repeats in every cell. A real layer has a range of gaps, and boundaries and dirt, and can spread aside to make room. A co-reactant can also change it, as by hydrolysing a silane's remaining ligands. So these numbers don't say whether a real film grows. No barrier in a layer has been checked against a measurement. Forty cases on layers were searched again, from another seed and with twice the effort. In r²SCAN+rVV10, 76 bound states moved by 0.06 eV on average (5% of the binding), and three were lower by 0.2 to 0.9 eV. 126 reactions' tops moved by 0.15 eV (13% of their mean distance from the gas's level): 12 were lower by 0.2 to 1.3 eV, and 14 higher by 0.2 to 1.0. So the fastest rate at 250 °C moved over a hundredfold on 17 of 75 faces. Both searches share their potentials and their rules for sites, and can miss the same path. These are calculated steps on ideal slabs, and no forecast of whether or where a film grows, even where the methods agree. A rule that we built on such steps called 22 of 50 published cases of selective deposition rightly (44%), where always saying “no selectivity” gets 25."], "members": [{"member": "Hf(NMe₂)₄ [tetrakis(dimethylamido)hafnium]", "note": "N–H* + Hf(NMe₂)₄ → N–Hf(NMe₂)₃* + HNMe₂.", "r²SCAN+rVV10": -0.01, "rev-vdW-DF2": 0.2, "optB88-vdW": -0.22, "HSE06-D3(BJ)": 0.07}, {"member": "HfCl₄ [hafnium tetrachloride]", "note": "[C₄H₉S]* + HfCl₄ → Cl* + [C₄H₉S]HfCl₃, where the inhibitor's group is in square brackets.", "r²SCAN+rVV10": -0.09, "rev-vdW-DF2": -0.09, "optB88-vdW": -0.3, "HSE06-D3(BJ)": -0.34, "ωB97M-V": -0.19}, {"member": "MoCl₅ [molybdenum pentachloride]", "note": "Si–H* + MoCl₅ → Si–Cl* + MoHCl₄.", "r²SCAN+rVV10": -0.23, "rev-vdW-DF2": -0.18, "optB88-vdW": -0.41, "HSE06-D3(BJ)": -0.42}, {"member": "MoO₂Cl₂ [dichlorodioxomolybdenum]", "note": "MoO₂Cl₂ → MoOCl₂* + O*.", "r²SCAN+rVV10": -0.52, "rev-vdW-DF2": -0.41, "optB88-vdW": -0.58, "HSE06-D3(BJ)": -0.65}, {"member": "Ru(EtCp)₂ [bis(ethylcyclopentadienyl)ruthenium]", "note": "Si–H* + Ru(EtCp)₂ → Si–Ru(EtCp)* + EtCpH.", "r²SCAN+rVV10": 1.29, "rev-vdW-DF2": 1.26, "optB88-vdW": 0.82, "HSE06-D3(BJ)": 1.36}, {"member": "Ru(tmm)(CO)₃ [tricarbonyl(trimethylenemethane)ruthenium]", "note": "[C₄H₉S]* + Ru(tmm)(CO)₃ → [C₄H₉S]Ru(tmm)(CO)₂* + CO, where the inhibitor's group is in square brackets.", "optB88-vdW": 0.95}]}]}